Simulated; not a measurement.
{"property": "how strain changes a point defect's energies", "host": "rutile GeO2", "formula": "GeO2", "defect": "F on a site of O paired with N on a site of O", "symbol": "F_O–N_O", "method": "Plane-wave PAW DFT, in a supercell of 144 sites with one k-point away from Γ, Gaussian smearing of 0.01 eV and no symmetry, at 0 K and without vibrations, dispersion or spin–orbit coupling. Each charge starts from its own lowest site, structure and spin, which a search of many sites, rebonded shapes and random moves had found in r²SCAN and HSE06, without strain and with an older build. HSE06 relaxed the atoms to 0.005 eV/Å without strain, and to 0.01 at each strain of the series. DD-r²SCAN and r²SCAN each moved the atoms again, without strain. Each method has its own lattice and elastic constants, and its cutoff's middle is 510 eV in HSE06, 570 eV in DD-r²SCAN and 570 eV in r²SCAN. DD-r²SCAN is a dielectric-dependent global hybrid on r²SCAN, whose 24.9% of exact exchange is the inverse of r²SCAN's optical permittivity. G₀W₀ gives only the slope of the host's gap, on r²SCAN's orbitals and lattice and among 4×4×4 k-points, and warned that its gap or screening isn't converged. Each relaxed cell was searched for lower electronic states, with an open shell's net spin held. A strained one starts from the unstrained structure and magnetic order, so another form may come lower under strain. Dipoles come from the stress less the perfect supercell's, averaged over the defect's own symmetry. Charged formation energies have Kumagai and Oba's correction, with r²SCAN's static permittivity and its slope in the strain. Their dipoles take the band edge's own slope, in place of the program's estimated offset.", "known_error": "Against measurements, and as a share of their mean size, HSE06 missed the volumes of 12 dopants in Si, Ge, GaAs and diamond by 20% on average, the pressure shifts of 16 levels in Si, Ge, GaAs and InP by 19%, and the traceless dipoles of 6 defects in Si and diamond by 26%, with every clear sign right. Most of those levels' shifts are largely the band's own. No other host was checked, and so no oxide or nitride.", "definitions": "Strain and stress are positive in tension. The conventional cell's a lies along x and its b in the plane of x and y, and tensors are listed as xx, yy, zz, yz, xz and xy. The elastic dipole is minus the formation energy's slope in the strain, with the atoms' chemical potentials fixed. The relaxation volume is that energy's slope in the pressure, where 1 Å³ is 6.24 meV/GPa. It's the crystal's change of volume at a fixed number of sites. An atom's listed neighbours are only its nearest, and may leave out bonds that are over about a tenth longer. A charged defect's values depend on where its electrons go, and have the Fermi level tied to the valence band's top unless they name the conduction band. Where a strain splits either edge, dipoles and slopes take its mean, while the series takes the highest valence state and the lowest conduction one. Under biaxial strain the crystal is a film on the named plane with a free face, and under uniaxial stress a bar along the named direction with free sides, both by linear elasticity. The values hold only for the printed form and its copies under the host's symmetry. Any form on an unlike site or along an unlike bond wasn't strained, though it can lie close in energy and have slopes of the other sign.", "notes": ["By the search it can also take the charge +4 and +6, at which it wasn't strained.", "All the methods share a supercell and k-point that needn't have the host's symmetry. Where an unpaired electron has nearly equal orbitals to choose from, that can pick one or turn the dipole."], "host_crystal": {"space_group": "P4_2/mnm", "a_b_c_Å": {"HSE06": [4.408, 4.408, 2.861], "DD-r²SCAN": [4.369, 4.369, 2.844], "r²SCAN": [4.412, 4.412, 2.87]}, "volume_per_atom_Å3": {"HSE06": 9.27, "DD-r²SCAN": 9.05, "r²SCAN": 9.31}, "bulk_modulus_GPa": {"HSE06": 244, "DD-r²SCAN": 274, "r²SCAN": 241}, "elastic_constants_in_HSE06_GPa": {"C11": 330, "C12": 179, "C13": 183, "C33": 603, "C44": 158, "C66": 261}, "band_gap_eV": {"HSE06": 3.85, "DD-r²SCAN": 5.43, "r²SCAN": 2.5}, "gap_under_pressure_meV_per_GPa": {"HSE06": 52.8, "DD-r²SCAN": 52.1, "r²SCAN": 51.4, "G₀W₀": 64.3}, "dipole_to_add_per_unit_charge_for_the_conduction_band_in_HSE06_eV": [11.6, 11.6, 20.1, 0.0, 0.0, 0.0]}, "states": [{"charge": 1, "net_spin_μB": 1, "structure_in_HSE06": {"point_group_within_0.04_Å": "mm2", "in_words": "One F has 3 Ge at 2.01 to 2.06 Å, and lies on a site of O, which in the perfect crystal has 3 neighbours at a mean 1.88 Å. One N has 3 Ge at 1.89 to 1.97 Å, and lies on a site of O, which in the perfect crystal has 3 neighbours at a mean 1.89 Å. The largest moments, in μB, are 0.78 on N.", "nearest_atoms_Å": ["F 0.87 -0.87 0.00", "N -0.87 0.87 0.00", "Ge -0.09 0.09 -1.54", "Ge -0.09 0.09 1.54", "Ge -2.26 2.26 0.00", "Ge 2.29 -2.29 0.00"]}, "Bader_charges_and_volumes_in_HSE06": "F -0.79 e and 10.1 Å³; N -1.12 e and 11.3 Å³; the perfect host's Ge +2.64 e and 5.9 Å³; the perfect host's O -1.32 e and 11.0 Å³", "elastic_dipole_eV": {"HSE06": [5.5, 5.5, 7.8, 0.0, 0.0, -7.0], "DD-r²SCAN": [5.7, 5.7, 8.3, 0.0, 0.0, -7.3], "r²SCAN": [5.2, 5.2, 7.4, 0.0, 0.0, -6.5]}, "relaxation_volume_Å3": {"HSE06": 3.8, "DD-r²SCAN": 3.6, "r²SCAN": 3.7}, "relaxation_volume_with_the_Fermi_level_at_the_conduction_band_Å3": {"HSE06": 12.3, "DD-r²SCAN": 11.9, "r²SCAN": 11.9}, "slopes_of_the_formation_energy": {"meV_per_%_of_biaxial_strain": {"(0 0 1)": {"HSE06": -62, "DD-r²SCAN": -63, "r²SCAN": -58}}, "meV_per_%_of_strain_under_uniaxial_stress": {"[1 0 0]": {"HSE06": -17, "DD-r²SCAN": -16, "r²SCAN": -15}}}}, {"charge": 0, "net_spin_μB": 0, "structure_in_HSE06": {"point_group_within_0.1_Å": "mm2", "in_words": "One F has 3 Ge at 1.97 to 2.08 Å, and lies on a site of O, which in the perfect crystal has 3 neighbours at a mean 1.88 Å. One N has 3 Ge at 1.80 to 1.85 Å, and lies on a site of O, which in the perfect crystal has 3 neighbours at a mean 1.89 Å.", "nearest_atoms_Å": ["F 0.88 -0.88 0.00", "N -0.88 0.88 0.00", "Ge -0.15 0.15 -1.48", "Ge -0.15 0.15 1.48", "Ge -2.18 2.18 0.00", "Ge 2.27 -2.27 0.00"]}, "Bader_charges_and_volumes_in_HSE06": "F -0.79 e and 10.2 Å³; N -1.63 e and 11.9 Å³", "elastic_dipole_eV": {"HSE06": [5.5, 5.5, 6.2, 0.0, 0.0, -4.1], "DD-r²SCAN": [5.7, 5.7, 6.5, 0.0, 0.0, -4.2], "r²SCAN": [5.3, 5.3, 5.9, 0.0, 0.0, -3.9]}, "relaxation_volume_Å3": {"HSE06": 3.7, "DD-r²SCAN": 3.4, "r²SCAN": 3.6}, "slopes_of_the_formation_energy": {"meV_per_%_of_biaxial_strain": {"(0 0 1)": {"HSE06": -73, "DD-r²SCAN": -73, "r²SCAN": -70}}, "meV_per_%_of_strain_under_uniaxial_stress": {"[1 0 0]": {"HSE06": -20, "DD-r²SCAN": -19, "r²SCAN": -18}}}}], "levels": [{"transition": "(+1/0)", "above_the_valence_band_eV": {"HSE06": 1.69, "DD-r²SCAN": 2.45, "r²SCAN": 0.87}, "growth_of_its_distance_from_the_valence_band_meV_per_GPa": {"HSE06": -1, "DD-r²SCAN": -1, "r²SCAN": 0}, "growth_of_its_distance_from_the_conduction_band_meV_per_GPa": {"HSE06": 54, "DD-r²SCAN": 53, "r²SCAN": 52}}], "agreement_of_the_methods": "Each of the defect's volumes and slopes has 3 methods. Of the 8 that aren't close to zero, they agree on every sign, and their range is a median 7% of the largest size.", "series_in_HSE06": {"hydrostatic_pressure": {"volume_change_%": [-1.5, 0.0, 1.5], "pressure_GPa": [3.84, 0.0, -3.49], "band_gap_eV": [4.052, 3.854, 3.665], "charge_+1": {"change_in_formation_energy_meV": [87, 0, -88], "the_same_at_the_conduction_band_meV": [286, 0, -276], "mean_distance_from_F_to_its_3_nearest_Ge_Å": [2.029, 2.042, 2.054], "mean_distance_from_N_to_its_3_nearest_Ge_Å": [1.905, 1.915, 1.925]}, "charge_0": {"change_in_formation_energy_meV": [84, 0, -84], "mean_distance_from_F_to_its_3_nearest_Ge_Å": [2.034, 2.046, 2.058], "mean_distance_from_N_to_its_3_nearest_Ge_Å": [1.809, 1.817, 1.824]}, "(+1/0)_above_the_valence_band_eV": [1.685, 1.689, 1.692]}, "biaxial_strain_on_(0 0 1)": {"strain_%": [-2.0, -1.0, 0.0, 1.0, 2.0], "stress_GPa": [-8.97, -4.23, 0.0, 3.73, 6.98], "volume_change_per_unit_strain": 1.39, "band_gap_eV": [4.126, 3.977, 3.854, 3.756, 3.685], "rise_of_the_valence_top_beyond_its_mean_slope_meV": [-15, -4, 0, -4, -15], "charge_+1": {"change_in_formation_energy_meV": [113, 59, 0, -64, -132], "the_same_at_the_conduction_band_meV": [386, 182, 0, -162, -301], "mean_distance_from_F_to_its_3_nearest_Ge_Å": [2.025, 2.033, 2.042, 2.051, 2.061], "mean_distance_from_N_to_its_3_nearest_Ge_Å": [1.901, 1.908, 1.915, 1.921, 1.927]}, "charge_0": {"change_in_formation_energy_meV": [137, 70, 0, -75, -156], "mean_distance_from_F_to_its_3_nearest_Ge_Å": [2.028, 2.037, 2.046, 2.055, 2.064], "mean_distance_from_N_to_its_3_nearest_Ge_Å": [1.808, 1.813, 1.817, 1.819, 1.82]}, "(+1/0)_above_the_valence_band_eV": [1.712, 1.701, 1.689, 1.678, 1.665]}, "uniaxial_stress_along_[1 0 0]": {"strain_%": [-1.0, 0.0, 1.0], "stress_GPa": [-2.19, 0.0, 2.19], "volume_change_per_unit_strain": 0.38, "band_gap_eV": [3.891, 3.854, 3.829], "rise_of_the_valence_top_beyond_its_mean_slope_meV": [-7, 0, -6], "charge_+1": {"change_in_formation_energy_meV": [9, 0, -24], "the_same_at_the_conduction_band_meV": [46, 0, -49], "mean_distance_from_F_to_its_3_nearest_Ge_Å": [2.039, 2.042, 2.044], "mean_distance_from_N_to_its_3_nearest_Ge_Å": [1.913, 1.915, 1.917]}, "charge_0": {"change_in_formation_energy_meV": [19, 0, -21], "mean_distance_from_F_to_its_3_nearest_Ge_Å": [2.044, 2.046, 2.049], "mean_distance_from_N_to_its_3_nearest_Ge_Å": [1.816, 1.817, 1.818]}, "(+1/0)_above_the_valence_band_eV": [1.699, 1.689, 1.692]}}, "run_times": ["HSE06 relaxation and search for lower states of the perfect supercell, in the DFT code (144 atoms): 21 s on one H200.", "HSE06 relaxation and search for lower states, in the DFT code, 2 runs (144 atoms): 28 to 34 s each on one H100.", "HSE06 relaxations and searches for lower states under strain of the perfect supercell, in the DFT code, 2 runs (144 atoms): 35 to 42 s each on one H200.", "HSE06 relaxations and searches for lower states under strain of the perfect supercell, in the DFT code (144 atoms): 75 s on one H100.", "HSE06 relaxations and searches for lower states under strain, in the DFT code, 2 runs (144 atoms): 146 to 155 s each on one H100.", "DD-r²SCAN relaxation and search for lower states of the perfect supercell, in the DFT code (144 atoms): 28 s on one H200.", "DD-r²SCAN relaxation and search for lower states, in the DFT code, 2 runs (144 atoms): 32 to 35 s each on one H100.", "r²SCAN relaxation and search for lower states of the perfect supercell, in the DFT code (144 atoms): 155 s on 8 vCPUs (Intel Xeon).", "r²SCAN relaxation and search for lower states, in the DFT code, 2 runs (144 atoms): 155 to 184 s each on 8 vCPUs (Intel Xeon)."]}